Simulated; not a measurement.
{"film": "amorphous In–Ga oxide (In:Ga = 3:1)", "defect": "an oxygen vacancy", "series": "Oxygen vacancies in amorphous In–Ga oxide (In:Ga = 3:1), from site to site", "method": "Plane-wave PAW DFT in our DFT code, at the one k-point (¼, ¼, ¼) and at the film's own fixed lattice. r²SCAN found the structures, with the middle of a smooth cutoff at 330 eV in the searches and then at 540 eV. HSE06, DD-PBE0 and HISS are single points at those structures, at 510 eV. DD-PBE0 has 1/ε∞ = 0.255 of exact exchange, by the film's calculated ε∞, and HISS is a double range-separated hybrid. An even number of electrons was relaxed without spin, and then tested for a lower magnetic state in r²SCAN, but in the hybrids only at saddles with a narrow gap. \"HSE06, relaxed\" is no single point, but has each structure converged again in HSE06. At each charge DFT relaxed starting structures about the site, and for a full shell that stayed there a learned potential proposed more. The lowest form at the site was taken, which needn't be the lowest in the cell. Where hops were searched, it then settled, step by step, into any lower minimum that it reaches with its electrons kept, either over less than 0.2 eV or, if that minimum is no hop away, by a way no higher than its lowest hop. Values are for the settled form unless they say otherwise. A vacancy lies at that O site of the perfect film which is left over when all O are matched to those by the least movement, so it can move while trapped electrons stay on some of the same metals. An ionised one often settles at another site, and its main level then includes that move. Annealing, which wasn't done, would let an ionised one find lower sites and the glass close up further about it, and so raise its levels. A hop moves an O or H by over 1.5 Å to another site, or changes what an H is bonded to. It keeps any trapped electrons at every minimum and saddle on its way, and in r²SCAN has a barrier back of at least 0.15 eV. Its barrier is r²SCAN's highest saddle over the start, with no zero-point energy or correction for images. Where it has several, those within 0.1 eV of that one were tested too, and some lower ones, as where its prefactor is large. Its rate adds the waiting time over any of them that lengthens the wait by a quarter or more in some method. An untested one may still be the slowest. A rate is along that one way, and counts no time in any minimum but the start. A hop's end may fall further. A single hop may be undone, so these aren't the activation energies of diffusion. Climbing-image nudged elastic bands (NEBs) ran towards the likeliest neighbouring minima. A saddle was sought at each hump, and any that converged was relaxed down both sides, until saddles, or NEBs with no hump, joined the two ends, or a few rounds had run. The lowest hops found are given, with each sort of end in turn. Rates are from harmonic transition-state theory with quantum modes and no thermal expansion, times Skodje and Truhlar's tunnelling factor for a parabolic barrier. A prefactor is one saddle's rate divided by exp(−barrier/kT), so it includes the zero-point energy, which the barrier leaves out. Every method's rate has r²SCAN's prefactor, in which any other mode within 15 cm⁻¹ of zero counts as 15. The modes are the whole cell's, at the lower cutoff. Structures and charges are r²SCAN's. In, Ga and Zn count as bonded to O within 2.65, 2.35 and 2.5 Å, and to H within 2.45, 2.2 and 2.25. A bond to O is broken or made if it passes that by 0.15 Å on both sides. Coordinates are in Å from the O, the vacant site, the H or the middle of two H.", "film's_making": "The film is modelled by 8 cubic, periodic and stoichiometric cells of 180 atoms, with no surface and no hydrogen of their own. A learned potential cooled each from a melt, at 10 K/ps from 1,900 to 700 K, at no pressure. r²SCAN relaxed the cells to zero pressure, though a cube keeps a shear stress of about 1 GPa, and aged them: it put a vacancy (neutral, and +2) or a proton at each O, or a hydride beside each metal atom, relaxed, undid that and relaxed again, and kept any form that was over 0.04 eV lower with no O–O or metal–metal bond. A wider search can still find lower ones. A sputtered or ALD film isn't made so, and its structure may differ.", "known_errors": "At 34 sites r²SCAN's search was repeated with twice the effort and another seed. Of their 50 lowest barriers, 37 stayed within 0.05 eV. The rest moved by a median of 24%, and three several-fold, mostly as the defect began in another form. At the full cutoff and with opposite finite differences, 12 hops' r²SCAN prefactors moved by 0.08 of a decade (root mean square; 20%), but the harmonic approximation itself wasn't tested. Converged again in cells eight times as large, in r²SCAN at the lower cutoff, 61 barriers moved by 0.10 eV (root mean square; 12% of their mean), and most where the defect rearranges the film widely. Nine more had saddles whose filled level lay over r²SCAN's conduction edge or within 0.3 eV of it, and at least four of those ionised. Even with their electrons kept at the defect, the nine fell by 25% on average (17% in HSE06 at those structures), and two by over 75%. At the same structures, 31 r²SCAN barriers differed in VASP by 0.05 eV (root mean square; 6%). Against the RPA at the same structures, 36 barriers of defects with H were on average 12% lower in r²SCAN, and 7 to 8% in HSE06 and DD-PBE0, while HISS's scattered by 12%. For 24 of bare vacancies, the root mean square difference was 5% in HSE06 and DD-PBE0, 10% in r²SCAN and 14% in HISS. ", "lab_check": "We found no measured barrier or rate that is known to be this defect's, so these values are unchecked. Models of films' anneals and transistors' drift that were built on like calculations have missed their tests against measurements.", "cell": {"atoms": "In54 Ga18 O108", "side_Å": 13.28, "film's_density_g/cm³": 6.51}, "site": "cell 6, site 169 (In3), an O that was chosen at random, apart from its cell's others", "charges": [{"charge": "+2", "start": {"vacant_O_site_in_the_perfect_film": {"its_metals_(and_how_many_O_each_has)": "In at 2.14 Å (5 O), In at 2.19 Å (6 O), In at 2.28 Å (6 O)", "Bader_charge_e": -1.31, "electron's_potential_energy_over_the_mean_at_O_eV": 0.22}}, "search": "13 relaxations at neighbouring places, 21 NEBs and 22 saddles", "hops": [{"hop": "the vacancy moves", "saddles_on_the_way": 1, "film's_change": {"furthest_move": "O by 2.81 Å", "move_over_0.5_Å": "4 O, 1 Ga and 1 In", "bonds_broken": "2 In–O and 1 Ga–O", "bonds_made": "2 In–O and 2 Ga–O"}, "saddle": {"its_unstable_mode_moves_most": "O", "moving_O's_metals": "Ga at 1.83 Å (4 O), In at 2.05 Å (5 O)", "atoms_within_3.5_Å_of_the_moving_O_xyz": "O 0.00 0.00 0.00; Ga 1.07 -0.96 1.14; In -0.54 -0.73 -1.84; O 1.17 0.33 2.44; In 0.66 2.16 1.54; O -1.36 2.32 0.98; O 2.60 -1.22 0.09; O -2.50 0.51 -1.45; In -2.81 0.73 0.74; O 1.27 -1.78 -2.28; O 0.60 -2.54 1.83; In 3.33 0.62 -0.77", "imaginary_wavenumber_cm⁻¹": 75}, "end": {"metals_about_the_emptied_site": "In2Ga"}, "end_over_the_start_eV": {"r²SCAN": -0.29, "HSE06": -0.24, "DD-PBE0": -0.24, "HISS": -0.19, "HSE06, relaxed": -0.24}, "barrier_eV": {"r²SCAN": 0.36, "HSE06": 0.36, "DD-PBE0": 0.36, "HISS": 0.36, "HSE06, relaxed": 0.35}, "barrier's_range_across_methods": {"eV": 0.01, "percent_of_their_mean": 3}, "zero-point_change_eV": 0.0, "rates": {"100 °C": {"prefactor_THz": 2.2, "log10_of_the_rate_per_second": {"r²SCAN": 7.4, "HSE06": 7.5, "DD-PBE0": 7.5, "HISS": 7.5, "HSE06, relaxed": 7.6}, "range_in_decades": 0.2}, "250 °C": {"prefactor_THz": 2.3, "log10_of_the_rate_per_second": {"r²SCAN": 8.8, "HSE06": 8.9, "DD-PBE0": 8.9, "HISS": 8.9, "HSE06, relaxed": 8.9}, "range_in_decades": 0.1}, "400 °C": {"prefactor_THz": 2.3, "log10_of_the_rate_per_second": {"r²SCAN": 9.6, "HSE06": 9.7, "DD-PBE0": 9.7, "HISS": 9.7, "HSE06, relaxed": 9.7}, "range_in_decades": 0.1}}}, {"hop": "the vacancy moves", "saddles_on_the_way": 2, "at_the_highest": "a rearrangement on the way", "film's_change": {"furthest_move": "O by 2.08 Å", "move_over_0.5_Å": "8 O and 2 In", "bonds_broken": "6 In–O and 1 Ga–O", "bonds_made": "7 In–O"}, "saddle": {"its_unstable_mode_moves_most": "O", "moving_O's_metals": "Ga at 1.89 Å (5 O), In at 2.06 Å (5 O), In at 2.07 Å (5 O)", "atoms_within_3.5_Å_of_the_moving_O_xyz": "O 0.00 0.00 0.00; Ga 1.19 0.98 -1.10; In -1.95 0.54 -0.35; In 1.21 -1.40 0.94; O -0.73 1.61 -1.80; O 2.60 -0.05 -0.11; O -0.48 -2.70 0.79; O -0.87 1.34 2.44; O 1.55 2.54 -0.08; In 0.83 2.28 1.86; O 0.69 -1.29 2.94; O 1.55 1.05 -2.92", "imaginary_wavenumber_cm⁻¹": 57}, "end": {"metals_about_the_emptied_site": "In3Ga"}, "end_over_the_start_eV": {"r²SCAN": 0.2, "HSE06": 0.11, "DD-PBE0": 0.11, "HISS": 0.02}, "barrier_eV": {"r²SCAN": 0.38, "HSE06": 0.17, "DD-PBE0": 0.16, "HISS": -0.05, "HSE06, relaxed": 0.15}, "barrier's_range_across_methods": {"eV": 0.43, "percent_of_their_mean": 265}, "zero-point_change_eV": 0.03, "other_saddles_that_slow_it": [{"over_r²SCAN's_highest_eV": {"r²SCAN": -0.15, "HSE06": -0.09, "DD-PBE0": -0.08, "HISS": 0.0}, "imaginary_wavenumber_cm⁻¹": 63, "zero-point_change_eV": 0.02, "prefactor_THz": {"100 °C": 29.0, "250 °C": 35.0, "400 °C": 39.0}}], "rates": {"100 °C": {"prefactor_THz": 13.0, "log10_of_the_rate_per_second": {"r²SCAN": 8.0, "HSE06": 10.8, "DD-PBE0": 10.9, "HSE06, relaxed": 11.0}, "range_in_decades": 3.0}, "250 °C": {"prefactor_THz": 17.0, "log10_of_the_rate_per_second": {"r²SCAN": 9.6, "HSE06": 11.5, "DD-PBE0": 11.6, "HSE06, relaxed": 11.7}, "range_in_decades": 2.1}, "400 °C": {"prefactor_THz": 20.0, "log10_of_the_rate_per_second": {"r²SCAN": 10.5, "HSE06": 12.0, "DD-PBE0": 12.0, "HSE06, relaxed": 12.1}, "range_in_decades": 1.6}}, "notes": ["At the end, relaxing in HSE06 led to another structure, with a move of 1.0 Å, so that has no value.", "In HISS there is little or no barrier back, so the end wouldn't last.", "No rate is given where the highest saddle counted, with its zero-point energy, is under 2kT, or where it would pass kT/h, as the theory then fails.", "Its rates count the other saddle given too, while the barrier and the prefactor beside them are those of r²SCAN's highest alone. A height over it is from single points at both saddles, as the search left them, with spin tested only at a narrow gap. Relaxed HSE06 takes HSE06's."]}, {"hop": "the vacancy moves", "saddles_on_the_way": 3, "at_the_highest": "a rearrangement on the way", "film's_change": {"furthest_move": "O by 3.26 Å", "move_over_0.5_Å": "3 O and 2 In", "bonds_broken": "5 In–O and 1 Ga–O", "bonds_made": "3 In–O and 1 Ga–O"}, "saddle": {"its_unstable_mode_moves_most": "O", "moving_O's_metals": "In at 2.06 Å (5 O), In at 2.12 Å (6 O), In at 2.15 Å (5 O)", "atoms_within_3.5_Å_of_the_moving_O_xyz": "O 0.00 0.00 0.00; In -1.19 0.95 1.38; In 0.33 -2.05 0.41; In 1.41 0.24 -1.61; O 0.87 -1.79 -1.75; Ga 2.26 0.63 1.31; O 0.65 0.65 2.59; O -1.40 1.24 -2.13; O 2.24 -1.39 1.22; In -2.33 -0.60 -1.69; O -1.30 2.78 0.31; O -3.07 -0.25 0.46; O -1.95 -2.43 -0.75; O -0.98 -2.32 2.04; O 3.25 0.30 -0.45; O 1.83 2.47 1.21; O 1.55 2.30 -1.84", "imaginary_wavenumber_cm⁻¹": 61}, "end": {"metals_about_the_emptied_site": "In4"}, "end_over_the_start_eV": {"r²SCAN": -1.07, "HSE06": -1.03, "DD-PBE0": -1.03, "HISS": -0.97, "HSE06, relaxed": -1.04}, "barrier_eV": {"r²SCAN": 0.48, "HSE06": 0.47, "DD-PBE0": 0.48, "HISS": 0.55, "HSE06, relaxed": 0.47}, "barrier's_range_across_methods": {"eV": 0.08, "percent_of_their_mean": 16}, "zero-point_change_eV": -0.04, "other_saddles_that_slow_it": [{"over_r²SCAN's_highest_eV": {"r²SCAN": -0.04, "HSE06": 0.01, "DD-PBE0": 0.02, "HISS": 0.07}, "imaginary_wavenumber_cm⁻¹": 111, "zero-point_change_eV": -0.06, "prefactor_THz": {"100 °C": 580.0, "250 °C": 500.0, "400 °C": 470.0}}], "rates": {"100 °C": {"prefactor_THz": 240.0, "log10_of_the_rate_per_second": {"r²SCAN": 7.8, "HSE06": 7.8, "DD-PBE0": 7.7, "HISS": 6.3, "HSE06, relaxed": 7.9}, "range_in_decades": 1.5}, "250 °C": {"prefactor_THz": 230.0, "log10_of_the_rate_per_second": {"r²SCAN": 9.6, "HSE06": 9.6, "DD-PBE0": 9.5, "HISS": 8.6, "HSE06, relaxed": 9.6}, "range_in_decades": 1.1}, "400 °C": {"prefactor_THz": 220.0, "log10_of_the_rate_per_second": {"r²SCAN": 10.6, "HSE06": 10.6, "DD-PBE0": 10.5, "HISS": 9.8, "HSE06, relaxed": 10.6}, "range_in_decades": 0.8}}, "notes": ["Its rates count the other saddle given too, while the barrier and the prefactor beside them are those of r²SCAN's highest alone. A height over it is from single points at both saddles, as the search left them, with spin tested only at a narrow gap. Relaxed HSE06 takes HSE06's."]}]}, {"charge": "0", "start": {"vacant_O_site_in_the_perfect_film": {"its_metals_(and_how_many_O_each_has)": "In at 2.14 Å (5 O), In at 2.19 Å (6 O), In at 2.28 Å (6 O)", "Bader_charge_e": -1.31, "electron's_potential_energy_over_the_mean_at_O_eV": 0.22}, "trapped_electrons": {"of_the_highest_filled_level": "In with 3 O has 29% (and gains 0.87 e), In with 5 O has 8% (and gains 0.22 e)", "closest_of_those_metals": "In–In at 2.97 Å, against 3.40 in the perfect film"}}, "search": "14 relaxations at neighbouring places, 12 NEBs and 19 saddles", "ionising": "It can give electrons to the conduction band. In r²SCAN the lowest such way found has its top 0.24 eV over the start. That is only an upper bound, and has no rate, since the band lies well over its true edge at this k-point.", "hops": "None with a converged saddle and its electrons trapped all the way was found within about 3.5 eV, which doesn't show that there is none."}], "note_on_the_runs": "A run of rough relaxations has up to four, with the time of all and the steps of the longest.", "run_times": ["rough r²SCAN relaxations of a search, in our DFT code, 8 runs (179 atoms): 89 to 570 s each on 8 vCPUs (AMD EPYC).", "rough r²SCAN bands, with their saddles and descents, in our DFT code, 33 runs (179 atoms): 182 to 2,411 s each on 8 vCPUs (AMD EPYC, Intel Xeon).", "r²SCAN saddle search and single point, in our DFT code, 4 runs (179 atoms): 343 to 613 s each on 8 vCPUs (AMD EPYC).", "single points in HSE06, DD-PBE0, HISS, with the search for lower states, in our DFT code, 6 runs (179 atoms): 38 to 49 s each on one H200.", "HSE06 saddle search and single point, in our DFT code, 3 runs (179 atoms): 28 to 44 s each on one H200.", "r²SCAN relaxation and single point, in our DFT code, 3 runs (179 atoms): 278 to 340 s each on 8 vCPUs (AMD EPYC).", "HSE06 relaxation and single point, in our DFT code, 3 runs (179 atoms): 21 to 31 s each on one H200.", "the whole cell's rough r²SCAN force constants, by finite differences, in our DFT code, 4 runs (179 atoms): 176 to 205 s each on one H200.", "the whole cell's rough r²SCAN force constants, by finite differences, in our DFT code, 2 runs (179 atoms): 178 to 208 s each on one H100.", "single points in r²SCAN, HSE06, DD-PBE0, HISS, with the search for lower states, in our DFT code, 4 runs (179 atoms): 41 to 42 s each on one H100."]}